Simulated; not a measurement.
{"film": "amorphous In–W oxide (In:W = 5:1)", "defect": "one H in an oxygen vacancy", "series": "Single H atoms in oxygen vacancies in amorphous In–W oxide (In:W = 5:1), from site to site", "method": "Plane-wave PAW DFT in our DFT code, at the one k-point (¼, ¼, ¼) and at the film's own fixed lattice. r²SCAN found the structures, with the middle of a smooth cutoff at 330 eV in the searches and then at 540 eV. HSE06, DD-PBE0 and HISS are single points at those structures, at 510 eV. DD-PBE0 has 1/ε∞ = 0.258 of exact exchange, by the film's calculated ε∞, and HISS is a double range-separated hybrid. An even number of electrons was relaxed without spin, and then tested for a lower magnetic state in r²SCAN, but in the hybrids' single points only at saddles with a narrow gap, and where W has about a fifth or more of r²SCAN's highest filled level. \"HSE06, relaxed\" is no single point, but has each structure converged again in HSE06. At each charge DFT relaxed starting structures about the site, and for a full shell that stayed there a learned potential proposed more. The lowest form at the site was taken, which needn't be the lowest in the cell. Where hops were searched, it then settled, step by step, into any lower minimum that it reaches with its electrons kept, either over less than 0.2 eV or, if that minimum is no hop away, by a way no higher than its lowest hop. Values are for the settled form unless they say otherwise. No search was made for single electrons on one or two W ions, which r²SCAN may not hold. Only forms with the H on metal were searched, and a hydroxyl beside trapped electrons may lie lower, as one did by 1.1 eV in r²SCAN in a cell of amorphous SnO₂. Further electrons count as the defect's if a metal within 4.2 Å of the H has a good share of them, so their trap may be a new bond beside it. Some starts at −1 moved metals, an O or the H by 1 to 3 Å to make room for one, and how fast such a form arises is unknown. The learned potential followed up only the first round of those starts, and only where that gave a new or lower form. A hop moves an O or H by over 1.5 Å to another site, or changes what an H is bonded to. It keeps any trapped electrons at every minimum and saddle on its way, and in r²SCAN has a barrier back of at least 0.15 eV. Its barrier is r²SCAN's highest saddle over the start, with no zero-point energy or correction for images. Where it has several, those within 0.1 eV of that one were tested too, and some lower ones, as where its prefactor is large. Its rate adds the waiting time over any of them that lengthens the wait by a quarter or more in some method. An untested one may still be the slowest. A rate is along that one way, and counts no time in any minimum but the start. A hop's end may fall further. A single hop may be undone, so these aren't the activation energies of diffusion. Climbing-image nudged elastic bands (NEBs) ran towards the likeliest neighbouring minima. A saddle was sought at each hump, and any that converged was relaxed down both sides, until saddles, or NEBs with no hump, joined the two ends, or a few rounds had run. The lowest hops found are given, with each sort of end in turn. Rates are from harmonic transition-state theory with quantum modes and no thermal expansion, times Skodje and Truhlar's tunnelling factor for a parabolic barrier. A prefactor is one saddle's rate divided by exp(−barrier/kT), so it includes the zero-point energy, which the barrier leaves out. Every method's rate has r²SCAN's prefactor, in which any other mode within 15 cm⁻¹ of zero counts as 15. The modes are the whole cell's, at the lower cutoff. Structures and charges are r²SCAN's. A metal counts as bonded to O and to H within 2.65 and 2.45 Å for In and 2.55 and 2.25 Å for W. A bond to O is broken or made if it passes that by 0.15 Å on both sides. Coordinates are in Å from the O, the vacant site, the H or the middle of two H.", "film's_making": "The film is modelled by 6 cubic and periodic cells of 165 atoms, with no surface and no hydrogen of their own. They're fully oxidised (In at +3, W at +6), so no cation dopes them, and they have no carriers. A learned potential cooled each from a melt, at 30 K/ps from 1,900 to 700 K, at no pressure. Its cations began mixed at random, and cells so small can't show whether they would separate. r²SCAN relaxed the cells to zero pressure, though a cube keeps a shear stress, mostly of 1 to 2 GPa, and aged them: it put a vacancy (neutral, and +2) or a proton at each O, or a hydride beside each metal atom, relaxed, undid that and relaxed again, and kept forms that were over 0.04 eV lower with no O–O or metal–metal bond. A wider search can still find lower ones. A sputtered or ALD film isn't made so, and its structure may differ.", "known_errors": "A random sample of defects was repeated, across some tens of amorphous oxides of In or Sn with various other cations. At the same structures, 55 r²SCAN barriers differed in VASP by 0.04 eV (root mean square; 5% of their mean). Against the RPA at the same structures, 227 barriers differed by 14% of their mean in r²SCAN, 8% in HSE06, 7% in DD-PBE0 and 18% in HISS (root mean squares). On average r²SCAN's were 7% lower, and HISS's 7% higher. The following tests are of the same methods in amorphous In–Ga–Zn oxides, and not in this film. At 34 sites r²SCAN's search was repeated with twice the effort and another seed. Of their 50 lowest barriers, 37 stayed within 0.05 eV. The rest moved by a median of 24%, and three several-fold, mostly as the defect began in another form. At the full cutoff and with opposite finite differences, 12 hops' r²SCAN prefactors moved by 0.08 of a decade (root mean square; 20%), but the harmonic approximation itself wasn't tested. Converged again in cells eight times as large, in r²SCAN at the lower cutoff, 61 barriers moved by 0.10 eV (root mean square; 12% of their mean), and most where the defect rearranges the film widely. Nine more had saddles whose filled level lay over r²SCAN's conduction edge or within 0.3 eV of it, and at least four of those ionised. Even with their electrons kept at the defect, the nine fell by 25% on average (17% in HSE06 at those structures), and two by over 75%.", "lab_check": "Nothing that this method gives for defects in this film has been checked against measurements. Against six measured amorphous oxides with Sn or Mg, HSE06's gaps were on average 31% too narrow, and HISS's and DD-PBE0's 12 and 15% off (root mean squares). What follows is of the same method in oxides of In, Ga and Zn alone. We found no measured barrier or rate that is known to be this defect's, so these values are unchecked. Models of films' anneals and transistors' drift that were built on like calculations have missed their tests against measurements.", "cell": {"atoms": "In50 W10 O105", "side_Å": 13.13, "film's_density_g/cm³": 6.73}, "site": "cell 3, site 161 (In4), an O that was chosen at random, apart from its cell's others", "charges": [{"charge": "+1", "start": {"vacant_O_site_in_the_perfect_film,_which_isn't_the_chosen_one": {"its_metals_(and_how_many_O_each_has)": "In at 2.03 Å (6 O), In at 2.09 Å (6 O), In at 2.09 Å (6 O)", "Bader_charge_e": -1.28, "electron's_potential_energy_over_the_mean_at_O_eV": 0.68}, "hydrogen_is": "H on metal", "hydrogen": [{"nearest_O_Å": 2.416, "its_metals": "In at 1.88 Å (5 O), In at 1.97 Å (4 O)", "Bader_charge_e": -0.43}]}, "search": "93 relaxations at neighbouring places, 63 NEBs and 69 saddles", "ionising": "It can give electrons to the conduction band, as it becomes a hydroxyl. In r²SCAN the lowest such way found has its top 1.04 eV over the start. That is only an upper bound, and has no rate, since the band lies well over its true edge at this k-point.", "hops": [{"hop": "H moves among the metals", "saddles_on_the_way": 3, "at_the_highest": "a rearrangement on the way", "H_moves_Å": [2.9], "film's_change": {"furthest_move": "O by 0.95 Å", "move_over_0.5_Å": "2 O and 1 In", "bonds_broken": "2 In–O", "bonds_made": "3 In–O"}, "saddle": {"its_unstable_mode_moves_most": "In", "hydrogen": [{"nearest_O_Å": 2.473, "its_metals": "In at 1.71 Å (3 O)", "Bader_charge_e": -0.3}], "atoms_within_3.5_Å_of_the_moving_H_xyz": "H 0.00 0.00 0.00; In -0.90 0.84 -1.18; O 1.66 -1.05 -1.50; O 0.31 0.90 2.28; O -2.60 -0.28 -0.84; O 2.37 1.46 0.02; O -0.24 2.86 -0.38; O 0.17 -1.93 2.35; W -0.62 -0.43 2.97; W 2.89 0.05 -1.11; In -1.93 -2.29 -0.88; O -2.21 -0.97 2.05; O -0.79 -2.11 -2.53; In 0.53 2.90 1.66; O -0.80 0.95 -3.22", "imaginary_wavenumber_cm⁻¹": 35}, "end": {"hydrogen_is": "H on metal", "hydrogen": [{"nearest_O_Å": 2.397, "its_metals": "In at 1.69 Å (4 O)", "Bader_charge_e": -0.28}]}, "end_over_the_start_eV": {"r²SCAN": 0.17, "HSE06": 0.21, "DD-PBE0": 0.21, "HISS": 0.27}, "barrier_eV": {"HSE06": 0.29, "DD-PBE0": 0.3, "HISS": 0.32, "HSE06, relaxed": 0.29}, "barrier's_range_across_methods": {"eV": 0.04, "percent_of_their_mean": 12}, "zero-point_change_eV": -0.02, "other_saddles_that_slow_it": [{"over_r²SCAN's_highest_eV": {"r²SCAN": -0.01, "HSE06": 0.09, "DD-PBE0": 0.09, "HISS": 0.17}, "imaginary_wavenumber_cm⁻¹": 63, "zero-point_change_eV": -0.05, "prefactor_THz": {"100 °C": 41.0, "250 °C": 37.0, "400 °C": 36.0}}, {"over_r²SCAN's_highest_eV": {"r²SCAN": -0.13, "HSE06": -0.07, "DD-PBE0": -0.07, "HISS": -0.07}, "imaginary_wavenumber_cm⁻¹": 59, "zero-point_change_eV": -0.01, "prefactor_THz": {"100 °C": 2.8, "250 °C": 2.7, "400 °C": 2.8}}], "rates": {"100 °C": {"prefactor_THz": 32.0, "log10_of_the_rate_per_second": {"r²SCAN": 8.8, "HSE06": 8.4, "DD-PBE0": 8.3, "HISS": 7.0, "HSE06, relaxed": 8.4}, "range_in_decades": 1.7, "H's_rate_over_D's": 1.0}, "250 °C": {"prefactor_THz": 32.0, "log10_of_the_rate_per_second": {"r²SCAN": 9.9, "HSE06": 9.7, "DD-PBE0": 9.7, "HISS": 8.8, "HSE06, relaxed": 9.7}, "range_in_decades": 1.1, "H's_rate_over_D's": 1.0}, "400 °C": {"prefactor_THz": 33.0, "log10_of_the_rate_per_second": {"r²SCAN": 10.5, "HSE06": 10.4, "DD-PBE0": 10.4, "HISS": 9.8, "HSE06, relaxed": 10.4}, "range_in_decades": 0.7, "H's_rate_over_D's": 1.0}}, "notes": ["At the end, relaxing in HSE06 led to another structure, with a move of 1.4 Å, so that has no value.", "Its rates, and H's over D's (in r²SCAN), count the other saddles given too, while the barrier and the prefactor beside them are those of r²SCAN's highest alone. A height over it is from single points at both saddles, as the search left them, with spin tested only at a narrow gap. Relaxed HSE06 takes HSE06's."]}, {"hop": "H moves among the metals", "saddles_on_the_way": 2, "at_the_highest": "a rearrangement on the way", "H_moves_Å": [2.11], "film's_change": {"furthest_move": "O by 1.98 Å", "move_over_0.5_Å": "8 O and 4 In", "bonds_broken": "7 In–O and 1 W–O", "bonds_made": "6 In–O"}, "saddle": {"its_unstable_mode_moves_most": "In", "hydrogen": [{"nearest_O_Å": 2.518, "its_metals": "In at 1.75 Å (3 O), In at 2.42 Å (5 O)", "Bader_charge_e": -0.41}], "moving_O's_metals": "W at 1.89 Å (6 O), In at 2.28 Å (6 O), In at 2.63 Å (5 O)", "atoms_within_3.5_Å_of_the_moving_O_xyz": "O 0.00 0.00 0.00; W -1.77 0.55 -0.37; In 0.74 -0.46 -2.10; O -1.76 0.56 1.71; In 0.09 1.21 2.33; O -1.68 0.17 -2.13; In 1.66 -2.04 0.90; O -1.57 2.31 -0.39; O 1.74 -1.97 -1.12; H 2.18 -0.64 1.81; O -2.42 -1.68 -0.28; O 0.90 2.72 0.92; O 0.77 1.53 -2.62", "imaginary_wavenumber_cm⁻¹": 32}, "end": {"hydrogen_is": "H on metal", "hydrogen": [{"nearest_O_Å": 2.526, "its_metals": "In at 1.73 Å (3 O), In at 2.37 Å (5 O)", "Bader_charge_e": -0.38}]}, "end_over_the_start_eV": {"r²SCAN": 0.11, "HSE06": 0.3, "DD-PBE0": 0.31, "HISS": 0.51, "HSE06, relaxed": 0.27}, "barrier_eV": {"HSE06": 0.64, "DD-PBE0": 0.65}, "barrier's_range_across_methods": {"eV": 0.33, "percent_of_their_mean": 51}, "zero-point_change_eV": -0.07, "rates": {"100 °C": {"prefactor_THz": 100.0, "log10_of_the_rate_per_second": {"r²SCAN": 7.5, "HSE06": 5.4, "DD-PBE0": 5.3, "HISS": 3.0}, "range_in_decades": 4.4, "H's_rate_over_D's": 1.1}, "250 °C": {"prefactor_THz": 77.0, "log10_of_the_rate_per_second": {"r²SCAN": 9.2, "HSE06": 7.7, "DD-PBE0": 7.6, "HISS": 6.0}, "range_in_decades": 3.2, "H's_rate_over_D's": 1.0}, "400 °C": {"prefactor_THz": 68.0, "log10_of_the_rate_per_second": {"r²SCAN": 10.2, "HSE06": 9.1, "DD-PBE0": 9.0, "HISS": 7.7}, "range_in_decades": 2.5, "H's_rate_over_D's": 1.0}}, "notes": ["At the saddle, a run in relaxed HSE06 failed."]}, {"hop": "from H on metal to a hydroxyl", "saddles_on_the_way": 2, "H_moves_Å": [3.63], "film's_change": {"furthest_move": "O by 1.65 Å", "move_over_0.5_Å": "7 O and 4 In", "bonds_broken": "7 In–O", "bonds_made": "7 In–O"}, "saddle": {"its_unstable_mode_moves_most": "H", "hydrogen": [{"nearest_O_Å": 1.303, "next_O_Å": 2.79, "between_those_O_Å": 3.29, "nearest_O's_metals": "In at 2.04 Å (5 O), In at 2.12 Å (5 O), In at 2.19 Å (5 O)", "its_metals": "In at 1.87 Å (3 O), In at 2.43 Å (5 O)", "Bader_charge_e": 0.1}], "atoms_within_3.5_Å_of_the_moving_H_xyz": "H 0.00 0.00 0.00; O 0.27 1.26 0.21; In -0.43 -1.61 -0.86; In 1.90 1.12 -1.01; In -1.87 1.71 0.08; In 0.76 1.04 2.26; O 0.48 -1.05 2.54; O 2.76 -0.46 0.42; O -1.36 1.59 2.16; O -2.28 0.84 -1.88; O -0.49 -1.23 -2.90; O 2.48 -0.51 -2.07; O 1.62 -2.82 -0.86; O -2.18 -2.61 -0.44", "imaginary_wavenumber_cm⁻¹": 924}, "end": {"hydrogen_is": "a hydroxyl", "hydrogen": [{"nearest_O_Å": 0.97, "next_O_Å": 2.1, "between_those_O_Å": 3.03, "nearest_O's_metals": "In at 2.06 Å (5 O), In at 2.14 Å (5 O)", "Bader_charge_e": 0.6}], "trapped_electrons": {"of_the_highest_filled_level": "In with 3 O has 25% (and gains 0.79 e), In with 4 O has 12% (and gains 0.40 e)", "closest_of_those_metals": "In–In at 2.89 Å, against 3.51 in the perfect film"}}, "end_over_the_start_eV": {"r²SCAN": -0.14, "HSE06": -0.2, "DD-PBE0": -0.19, "HISS": -0.03}, "barrier's_range_across_methods": {"eV": 0.21, "percent_of_their_mean": 25}, "zero-point_change_eV": -0.08, "rates": {"100 °C": {"prefactor_THz": 1800.0, "log10_of_the_rate_per_second": {"r²SCAN": 4.4, "HSE06": 4.3, "DD-PBE0": 4.1, "HISS": 2.3, "HSE06, relaxed": 5.1}, "range_in_decades": 2.8, "H's_rate_over_D's": 2.5}, "250 °C": {"prefactor_THz": 870.0, "log10_of_the_rate_per_second": {"r²SCAN": 7.2, "HSE06": 7.2, "DD-PBE0": 6.9, "HISS": 5.7, "HSE06, relaxed": 7.7}, "range_in_decades": 2.0, "H's_rate_over_D's": 1.8}, "400 °C": {"prefactor_THz": 640.0, "log10_of_the_rate_per_second": {"r²SCAN": 8.8, "HSE06": 8.8, "DD-PBE0": 8.6, "HISS": 7.6, "HSE06, relaxed": 9.2}, "range_in_decades": 1.6, "H's_rate_over_D's": 1.6}}, "notes": ["At the end, relaxing in HSE06 led to another structure, with a move of 0.7 Å, so that has no value."]}]}], "note_on_the_runs": "A run of rough relaxations has up to four, with the time of all and the steps of the longest.", "run_times": ["rough r²SCAN relaxations of a search, in our DFT code, 27 runs (165 atoms): 562 to 3,938 s each on 4 vCPUs (AMD EPYC, AMD EPYC 9755, Intel Xeon).", "rough r²SCAN bands, with their saddles and descents, in our DFT code, 63 runs (165 atoms): 187 to 9,062 s each on 4 vCPUs (AMD EPYC, AMD EPYC 9755, Intel Xeon).", "r²SCAN saddle search and single point, in our DFT code, 4 runs (165 atoms): 323 to 648 s each on 8 vCPUs (AMD EPYC, Intel Xeon).", "single points in HSE06, DD-PBE0, HISS, with the search for lower states, in our DFT code, 6 runs (165 atoms): 47 to 73 s each on one H100.", "HSE06 saddle search and single point, in our DFT code, 2 runs (165 atoms): 39 to 60 s each on one H100.", "r²SCAN relaxation and single point, in our DFT code, 3 runs (165 atoms): 561 to 728 s each on 8 vCPUs (AMD EPYC, Intel Xeon).", "HSE06 relaxation and single point, in our DFT code, 3 runs (165 atoms): 27 to 38 s each on one H100.", "the whole cell's rough r²SCAN force constants, by finite differences, in our DFT code, 6 runs (165 atoms): 179 to 219 s each on one H100.", "single points in r²SCAN, HSE06, DD-PBE0, HISS, with the search for lower states, in our DFT code, 3 runs (165 atoms): 52 to 64 s each on one H100."]}